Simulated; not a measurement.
{"formula": "NiAlCr4S8", "space_group": "F-43m", "property": "orbital make-up of the electronic states", "method": {"name": "r²SCAN, with Löwdin's projections of the states", "program": "our DFT code", "known_error": "In our tests on 61 crystals, our DFT code and VASP agreed within 0.05 eV on a centre and 1 point on a share nine times in ten, but another choice of orbitals often changes a share by 10 to 60% of itself, and typically moves a centre by 0.1 eV, or by 0.3 for an early metal's d and 0.7 for a metal's p."}, "notes": ["Our DFT code projects the states on free atoms' orbitals, made orthogonal by Löwdin's method, and our own script averages over energy, so counts and shares are approximate.", "A shell's centre is the mean energy of the middle 80% of its filled states, over all its element's atoms, and its marks are the means around their 10% and 90% points. Its count includes its share of the bonds, so a formally empty shell has one too.", "Energies are from the valence-band top, and states are counted down to −12 eV, or −17 for Al 3p, Cr 3d and S 3p. A shell may have gaps between its marks, so its centre is a mean and needn't be a level. Weight in a distant band can pull a mark far out, and the centre too.", "The shares of the highest filled and the lowest empty state are means over any states that are degenerate with them. Those within 0.3 eV can differ, since a flatter band nearby can outweigh that state.", "The rest of the states lies in shells that aren't named, such as most elements' outer s, or in no orbital, as between the atoms. Most metals' empty p shells aren't projected on, so their neighbours' counts and shares take in part of that weight.", "The remaining notes are on the crystal's structure and ground state.", "r²SCAN's large moments can open a gap in a chalcogenide or pnictide of Fe, Co or Ni that is really a metal, as FeSe is, though a real gap may also be over twice as wide.", "r²SCAN can choose the wrong magnetic order, or give one to a crystal that really has none."], "caution": "The crystal's structure or ground state is in some doubt; see the notes after the results.", "structure": {"cell": {"a": 9.886}, "sites": [["Ni", "4a", 0, 0, 0], ["Al", "4c", 0.25, 0.25, 0.25], ["Cr", "16e", 0.6303, 0.6303, 0.6303], ["S", "16e", 0.3828, 0.3828, 0.3828], ["S", "16e", 0.8699, 0.8699, 0.8699]], "relaxed_in": "r²SCAN", "starting_structure": "a guess, made by putting other elements into another crystal's structure, and relaxing or resizing it with learned potentials"}, "values": {"filled_shells": {"Ni 3d": {"electrons_per_atom": 8.7, "centre_eV": -1.51, "lower_mark_eV": -4.1, "upper_mark_eV": -0.1}, "Al 3p": {"electrons_per_atom": 1.6, "centre_eV": null, "lower_mark_eV": null, "upper_mark_eV": -2.6}, "Cr 3d": {"electrons_per_atom": 4.7, "centre_eV": -2.58, "lower_mark_eV": -5.8, "upper_mark_eV": -1.1}, "S 3p": {"electrons_per_atom": 4.7, "centre_eV": -3.78, "lower_mark_eV": -5.8, "upper_mark_eV": -1.6}}, "shares_within_0.3_eV_of_the_valence_band_top_percent": {"Ni 3d": 59, "S 3p": 19, "Cr 3d": 15, "Al 3p": 1, "the rest": 6}, "shares_within_0.3_eV_of_the_conduction_band_bottom_percent": {"Ni 3d": 56, "Cr 3d": 19, "S 3p": 14, "Al 3p": 1, "the rest": 10}, "shares_of_the_highest_filled_state_percent": {"Ni 3d": 45, "S 3p": 33, "Cr 3d": 13, "Al 3p": 1, "the rest": 8}, "shares_of_the_lowest_empty_state_percent": {"Cr 3d": 37, "Ni 3d": 33, "S 3p": 15, "Al 3p": 4, "the rest": 11}}, "ground_state": {"method": "r²SCAN", "program": "our DFT code", "energy_above_hull_meV_per_atom": 0, "magnetic_order": "antiferromagnetic"}, "notes_on_the_results": {"notes": ["Part of Al 3p lies far down, among the s bands, which pull its lower mark down to −13.9 eV, and can pull its centre too, which comes out at −7.81 eV, so neither is given as a value.", "The remaining notes are on the crystal's structure and ground state.", "In its magnetic order, a distortion strains the crystal by up to 1.9% and shifts atoms by up to 0.08 Å, which is averaged out in the structure that is given."]}, "run_times": {"this_property": ["Our DFT code, r²SCAN single point with density of states (28 atoms, 48 k-points, 384-point k-mesh for the density of states, spin-polarised): 2.3 min on 16 vCPUs (AMD EPYC)."]}}